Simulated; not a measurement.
{"material": "Pmmn Ag₃Sn(100) on Pm-3m RbMnF₃(111)", "family": "metals on semiconductors and insulators", "design": {"substrate": "RbMnF3", "film": "Ag3Sn", "fit": 1}, "method": "One abrupt interface between two stoichiometric slabs in vacuum, at 0 K, with the film strained to the substrate. Indices are on the axes of each space group's standard setting. Each crystal was relaxed beforehand in r²SCAN+rVV10 in VASP. The learned potential PET-MAD ranked its faces and endings, and with D3 chose the arrangement, and but for magnetic metals and some other magnets set the film's thinning and inner displacements and each slab's far face, which DFT holds as they are. r²SCAN+rVV10 in our DFT code (PAW, 480 eV, dipole correction) relaxed up to 6 Å on each side of the interface, and the same atoms of each slab alone, for up to three pairs of endings. The values are those of the pair with the highest work of separation less the cost of its two cuts, which is the potential's less what the bare slabs gain in DFT. Band edges are those of the unstrained bulk crystals in HSE06, plus any spin–orbit shift from r²SCAN in VASP, lined up by the atoms' potentials in each slab's middle, and followed to the interface along any field there.", "check_against_measurements": {"summary": "The barriers were compared with published measurements on 249 pairs, whatever face was measured and with a pair's two barriers related by its measured gap, and were 0.45 eV off for electrons and 0.53 for holes (root mean square), with the largest misses on wide gaps. Their differences between two substrates under one metal beat predicting none, though for electrons only narrowly without the gaps of over 5 eV, but those between two metals on one substrate didn't: they were 0.44 eV off against 0.38, though 70% of those measured at 0.2 eV or more had the right sign. The works were compared with those of 62 pairs, mostly from liquid drops on ceramics or glass and then raised by 28% (the median by which the solid metals' calculated surface energies exceed their liquids' measured surface tensions), and were 0.76 J/m² too high on average, most of all on nitrides, SiC and diamond, and their differences were worse than predicting none (1.04 against 0.54 J/m²). The dipole is unchecked. Where two metals' barriers were calculated to differ by 0.65 eV or more, the measured difference was typically a third of that, so a ranking of metals is the calculation's, and may not hold in real contacts. The 25 electron barriers that were calculated at 0.6 eV or less, with 1.5 eV or more for holes, were 0.5 eV too low on average. About a fifth of the library was added after this comparison: most of its magnets, ordered alloys and semimetals, every crystal of over 24 atoms, and those with Pr, Nd or a noble gas. Eleven electron barriers with those metals, seven of them Cr's, were then 0.77 eV off, or 0.43 without Cr on BN, which was 2.2 eV too low. Three more were stopped unfinished.", "properties": {"electron barrier": {"bar": "missed, with an error in a change of substrate of 0.63 eV, against a bar of 0.40 and 1.31 for predicting no change", "least_change_taken_as_resolved": "0.65 eV"}, "hole barrier": {"bar": "missed, with an error in a change of substrate of 0.80 eV, against a bar of 0.40 and 1.71 for predicting no change", "least_change_taken_as_resolved": "0.8 eV"}}, "failed": {"a barrier's change between two metals on one substrate": "an error of 0.44 eV, against a bar of 0.40 and 0.38 for predicting no change", "work of separation": "an error in a change of 1.04 J/m², against a bar of 0.45 and 0.54 for predicting no change"}}, "warnings": ["HSE06 can miss a magnet's gap by over 1 eV. It makes those of iron(III)'s and chromium(III)'s oxides too wide, and those of manganese(II)'s compounds too narrow.", "Nothing tests how far the two crystals would react in time, or whether this interface could be grown. Other faces, endings or oxygen contents can give very different values."], "caution": "Some of these results are doubtful; see the notes after them.", "substrate": {"formula": "RbMnF3", "space_group": "Pm-3m", "lattice_lengths_A": [4.2, 4.2, 4.2], "face": "(111)", "cells_in_the_ending": 2, "outer_planes_before_relaxing": "F₂, Mn₂ at 1.2 Å, Rb₂F₆ at 2.4 Å", "on_the_relaxed_bare_face": "each element's outermost atom lies at a depth of 0.0 Å for F, 1.1 Å for Mn and 2.1 Å for Rb", "space_group_note": "The group is that without the spins. The cell was relaxed in a magnetic order of lower symmetry.", "hse06_gap_eV": 5.49, "r2scan_rvv10_gap_without_spin_orbit_coupling_eV": 3.63, "spin_orbit_coupling_included": false, "bare_ionisation_energy_eV": 7.48, "bare_electron_affinity_eV": 2.0}, "film": {"formula": "Ag3Sn", "space_group": "Pmmn", "lattice_lengths_A": [4.764, 6.022, 5.165], "face": "(100)", "cells_in_the_ending": 1, "outer_planes_before_relaxing": "Ag₃Sn, Ag₃Sn at 2.4 Å", "on_the_relaxed_bare_face": "each element's outermost atom lies at a depth of 0.0 Å for Sn and 0.1 Å for Ag", "note": "The lattice lengths are the unstrained crystal's, and the bare levels the strained film's.", "bare_work_function_eV": 4.55}, "fit": "2 cells of Ag₃Sn(100) on 2 of RbMnF₃(111), with [010] along [1-10], in 61.1 Å² and 120 atoms; the film is strained by −0.4% and −1.4% in the plane and +1.3% along its normal", "values": {"electron_barrier_eV": 3.05, "hole_barrier_eV": 2.44, "work_of_separation_J_per_m2": 0.55, "shortest_distance_across_A": 2.46, "interface_dipole_eV": -0.49}, "standard_errors": {}, "definitions": {"electron_barrier_eV": "The substrate's conduction edge less the Fermi level.", "hole_barrier_eV": "The Fermi level less the substrate's valence edge.", "work_of_separation_J_per_m2": "The energy to part the interface into two relaxed slabs, with the film still strained.", "shortest_distance_across_A": "The shortest distance between an atom of the substrate and one of the film.", "interface_dipole_eV": "How far joining raises the film's levels against the substrate's, from where a common vacuum level puts them."}, "search": ["the learned potential PET-MAD, with D3's dispersion, relaxed 32 placings of 2 pairs of endings, and has a work of separation of 0.53 J/m² for this one", "RbMnF₃(111) is made neutral by a partly filled outer plane, and ends, before relaxing and in 2 cells of its face, in F₂, Mn₂ at 1.2 Å, Rb₂F₆ at 2.4 Å", "Ag₃Sn ends, before relaxing and in one cell of its face, in Ag₃Sn, Ag₃Sn at 2.4 Å", "the potential has no spin, and was given Zn in place of Mn"], "other_endings": ["in the same DFT with RbMnF₃ ending in Rb₂F₄, Mn₂ at 1.2 Å, Rb₂F₆ at 2.4 Å, which ranks 0.29 J/m² behind: electron barrier 2.55 eV, hole barrier 2.94 eV, dipole +1.62 eV and work of separation 0.32 J/m², with a bare ionisation energy of 5.87 eV for RbMnF₃ and Sn–F nearest across (its joined cell's furthest atom, of Sn, moved 0.29 Å)"], "bonding": "shortest distance across 2.46 Å (Ag–F, the film's atom first); contacts within 1.17 times their covalent radii and 0.7 Å of both atoms' shortest: Ag–Mn 1.6 per nm² at 2.88 Å, Sn–Mn 1.6 per nm² at 2.92 Å", "magnetism": ["bulk RbMnF₃ is antiferromagnetic, with 4.6 µB on Mn, which came lowest from 4 collinear starts in VASP's r²SCAN before it was relaxed, by 14 meV for each magnetic atom; longer and non-collinear orders weren't tried, and the real crystal's may differ", "in our DFT code's spheres, which differ from VASP's, its magnetic atoms nearest the interface have 3.9 µB on Mn, against 3.8 µB on Mn at the bare face; inside the slab they have 4.1 to 4.2 µB on Mn", "RbMnF₃'s cells are counted as magnetic ones, and its slab's moments needn't cancel", "RbMnF₃'s edges leave out spin–orbit coupling", "with spins started as in the bulk, the joined cell has 0.2 µB, and its parts 0.0"], "moments_of_the_structures_atoms_bohr_magnetons": [0.06, 0.07, 0.0, 0.06, 0.07, 0.0, 3.87, 3.87, 0.0, -0.0, -0.0, 0.01, 0.0, -0.0, -0.0, 0.01, -4.08, -4.08, 0.0, 0.0, -0.0, 0.0, 0.0, 0.0, -0.0, 0.0, 4.12, 4.12, -0.0, -0.0, -0.0, -0.0, -0.0, -0.0, -0.0, -0.0, -4.2, -4.2, -0.0, -0.0, -0.0, 0.0, -0.0, -0.0, -0.0, 0.0, 4.2, 4.2, 0.0, 0.0, 0.0, 0.0, 0.0, 0.0, 0.0, 0.0, -4.19, -4.18, -0.0, -0.0, -0.0, 0.0, -0.0, -0.0, -0.0, 0.0, 4.18, 4.17, -0.0, -0.01, -0.01, -0.0, -0.0, -0.01, -0.01, -0.0, -3.87, -3.92, -0.04, -0.04, -0.0, -0.0, -0.0, -0.0, -0.0, -0.0, -0.0, -0.0, -0.0, -0.0, -0.0, 0.0, -0.0, -0.0, -0.0, -0.0, -0.0, -0.0, -0.0, 0.03, -0.0, -0.0, -0.0, -0.01, -0.0, -0.0, -0.0, -0.0, -0.0, -0.0, -0.0, -0.0, -0.0, -0.0, -0.0, -0.0, -0.01, -0.0, -0.0, -0.01], "structure": {"cell_A": [[-2.97, 5.144, 0.0], [-8.91, -5.144, 0.0], [0.0, 0.0, 44.8]], "symbols": "F F Rb F F Rb Mn Mn Rb F F F Rb F F F Mn Mn F F F Rb F F F Rb Mn Mn Rb F F F Rb F F F Mn Mn F F F Rb F F F Rb Mn Mn Rb F F F Rb F F F Mn Mn F F F Rb F F F Rb Mn Mn Rb F F F Rb F F F Mn Mn F F Ag Ag Ag Sn Ag Ag Ag Sn Ag Ag Ag Sn Ag Ag Ag Sn Ag Ag Ag Sn Ag Ag Ag Sn Ag Ag Ag Sn Ag Ag Ag Sn Ag Ag Ag Sn Ag Ag Ag Sn", "substrate_atoms": 80, "positions_from_the_learned_potential_A": [[-7.21, -2.53, 7.44], [-8.77, 0.17, 7.44], [-2.99, 5.13, 7.28], [-4.23, 2.62, 7.44], [-2.83, 0.17, 7.44], [-5.96, -0.01, 7.28], [-6.05, -3.49, 8.61], [-3.08, 1.65, 8.61], [-5.88, 3.46, 9.56], [-7.36, 0.95, 9.65], [-5.83, -1.7, 9.65], [-10.44, 0.83, 9.76], [-8.85, -1.68, 9.56], [-1.42, 0.95, 9.65], [-2.86, 3.44, 9.65], [-4.5, 0.83, 9.76], [-2.98, 5.14, 10.86], [-5.95, -0.0, 10.86], [-4.45, -0.86, 12.01], [-5.94, 1.72, 12.01], [-1.48, -0.86, 11.95], [-8.89, 1.72, 12.04], [-10.38, -0.86, 12.01], [-8.91, -3.42, 12.01], [-7.42, -0.86, 11.95], [-2.95, 1.72, 12.04], [-5.94, 3.43, 13.12], [-8.91, -1.71, 13.12], [-2.97, 5.14, 14.33], [-4.45, 2.57, 14.33], [-2.97, -0.0, 14.33], [-7.42, 2.57, 14.33], [-5.94, 0.0, 14.33], [-7.42, -2.57, 14.33], [-8.91, 0.0, 14.33], [-1.48, 2.57, 14.33], [-5.94, -3.43, 15.55], [-2.97, 1.71, 15.55], [-1.48, 0.86, 16.76], [-2.97, 3.43, 16.76], [-10.39, 0.86, 16.76], [-5.94, 3.43, 16.76], [-7.42, 0.86, 16.76], [-5.94, -1.71, 16.76], [-4.45, 0.86, 16.76], [-8.91, -1.71, 16.76], [-2.97, 5.14, 17.97], [-5.94, 0.0, 17.97], [-5.94, -3.43, 19.18], [-10.39, -0.86, 19.18], [-8.91, -3.43, 19.18], [-4.45, 4.29, 19.18], [-2.97, 1.71, 19.18], [-4.45, -0.86, 19.18], [-5.94, 1.71, 19.18], [-7.42, -0.86, 19.18], [-5.94, 3.43, 20.31], [-8.91, -1.72, 20.31], [-7.44, -2.57, 21.54], [-8.91, -0.01, 21.54], [-7.41, 2.57, 21.46], [-8.9, -5.13, 21.44], [-4.45, 2.55, 21.54], [-2.98, 0.01, 21.55], [-10.37, -2.56, 21.48], [-5.93, -0.0, 21.42], [-8.92, 1.71, 22.65], [-2.93, 1.73, 22.66], [-5.96, 3.41, 23.75], [-7.38, 0.92, 23.75], [-5.84, -1.72, 23.73], [-10.41, 0.84, 23.89], [-8.9, -1.7, 23.87], [-1.43, 0.94, 23.78], [-2.87, 3.43, 23.77], [-4.46, 0.85, 23.98], [-3.04, 5.1, 24.84], [-5.96, -0.02, 24.74], [-4.52, 4.22, 25.82], [-7.22, -0.81, 25.91], [-9.65, -2.26, 37.28], [-8.19, 0.31, 37.26], [-6.7, -2.29, 37.26], [-11.14, 0.31, 37.52], [-8.18, 2.02, 34.89], [-9.7, -0.53, 34.9], [-8.18, -3.17, 34.9], [-6.73, -0.57, 34.88], [-9.65, -2.27, 32.46], [-8.2, 0.29, 32.46], [-6.72, -2.28, 32.46], [-11.15, 0.3, 32.46], [-8.18, 2.01, 30.1], [-9.7, -0.57, 30.06], [-8.19, -3.17, 30.05], [-6.71, -0.57, 30.08], [-9.68, -2.29, 27.68], [-8.22, 0.34, 27.77], [-6.68, -2.33, 27.74], [-11.06, 0.33, 27.47], [-5.19, 0.31, 37.28], [-3.74, 2.88, 37.26], [-2.24, 0.28, 37.26], [-6.69, 2.88, 37.52], [-3.72, 4.59, 34.89], [-5.24, 2.04, 34.9], [-3.72, -0.6, 34.9], [-2.28, 2.0, 34.88], [-5.2, 0.3, 32.46], [-3.74, 2.86, 32.46], [-2.26, 0.29, 32.46], [-6.69, 2.87, 32.46], [-3.71, 4.59, 29.99], [-5.24, 2.04, 30.05], [-3.72, -0.6, 30.05], [-2.3, 1.98, 30.06], [-5.14, 0.35, 27.64], [-3.72, 2.85, 27.68], [-2.28, 0.35, 27.7], [-6.72, 2.87, 27.54]], "relaxed_positions_A": [[-7.21, -2.53, 7.44], [-8.77, 0.17, 7.44], [-2.99, 5.13, 7.28], [-4.23, 2.62, 7.44], [-2.83, 0.17, 7.44], [-5.96, -0.01, 7.28], [-6.05, -3.49, 8.61], [-3.08, 1.65, 8.61], [-5.88, 3.46, 9.56], [-7.36, 0.95, 9.65], [-5.83, -1.7, 9.65], [-10.44, 0.83, 9.76], [-8.85, -1.68, 9.56], [-1.42, 0.95, 9.65], [-2.86, 3.44, 9.65], [-4.5, 0.83, 9.76], [-2.98, 5.14, 10.86], [-5.95, -0.0, 10.86], [-4.45, -0.86, 12.01], [-5.94, 1.72, 12.01], [-1.48, -0.86, 11.95], [-8.89, 1.72, 12.04], [-10.38, -0.86, 12.01], [-8.91, -3.42, 12.01], [-7.42, -0.86, 11.95], [-2.95, 1.72, 12.04], [-5.94, 3.43, 13.12], [-8.91, -1.71, 13.12], [-2.97, 5.14, 14.33], [-4.45, 2.57, 14.33], [-2.97, 0.0, 14.33], [-7.42, 2.57, 14.33], [-5.94, 0.0, 14.33], [-7.42, -2.57, 14.33], [-8.91, 0.0, 14.33], [-1.48, 2.57, 14.33], [-5.94, -3.43, 15.55], [-2.97, 1.71, 15.55], [-1.48, 0.86, 16.76], [-2.97, 3.43, 16.76], [-10.39, 0.86, 16.76], [-5.94, 3.43, 16.76], [-7.42, 0.86, 16.76], [-5.94, -1.71, 16.76], [-4.45, 0.86, 16.76], [-8.91, -1.71, 16.76], [-2.97, 5.14, 17.97], [-5.94, 0.0, 17.97], [-5.94, -3.43, 19.18], [-10.39, -0.86, 19.18], [-8.91, -3.43, 19.18], [-4.45, 4.29, 19.18], [-2.97, 1.71, 19.18], [-4.45, -0.86, 19.18], [-5.94, 1.71, 19.18], [-7.42, -0.86, 19.18], [-5.95, 3.42, 20.4], [-8.91, -1.72, 20.41], [-7.44, -2.59, 21.64], [-8.93, -0.0, 21.64], [-7.46, 2.54, 21.56], [-8.9, -5.14, 21.55], [-4.47, 2.55, 21.63], [-3.0, -0.0, 21.63], [-10.43, -2.6, 21.54], [-5.94, -0.0, 21.57], [-8.91, 1.71, 22.88], [-2.97, 1.71, 22.87], [-5.96, 3.41, 23.91], [-7.31, 0.9, 23.94], [-5.82, -1.64, 23.92], [-10.42, 0.85, 24.14], [-8.9, -1.71, 23.99], [-1.36, 0.93, 23.89], [-2.84, 3.51, 23.88], [-4.48, 0.85, 24.14], [-3.01, 5.12, 25.13], [-5.95, -0.02, 25.18], [-4.52, 4.21, 25.96], [-7.43, -0.94, 26.07], [-9.61, -2.23, 37.6], [-8.16, 0.34, 37.58], [-6.67, -2.26, 37.58], [-11.11, 0.34, 37.84], [-8.15, 2.05, 35.21], [-9.67, -0.5, 35.22], [-8.15, -3.14, 35.22], [-6.7, -0.54, 35.19], [-9.62, -2.24, 32.78], [-8.17, 0.32, 32.78], [-6.69, -2.25, 32.78], [-11.11, 0.33, 32.78], [-8.15, 2.04, 30.37], [-9.65, -0.53, 30.37], [-8.15, -3.11, 30.36], [-6.66, -0.53, 30.35], [-9.65, -2.25, 27.95], [-8.18, 0.37, 28.01], [-6.65, -2.29, 28.0], [-11.07, 0.35, 27.9], [-5.16, 0.34, 37.6], [-3.71, 2.91, 37.58], [-2.21, 0.31, 37.58], [-6.65, 2.91, 37.84], [-3.69, 4.62, 35.21], [-5.21, 2.07, 35.22], [-3.69, -0.57, 35.22], [-2.25, 2.03, 35.19], [-5.17, 0.33, 32.78], [-3.71, 2.89, 32.78], [-2.23, 0.32, 32.78], [-6.66, 2.9, 32.78], [-3.71, 4.61, 30.32], [-5.2, 2.07, 30.34], [-3.68, -0.56, 30.34], [-2.25, 2.02, 30.35], [-5.11, 0.38, 27.9], [-3.69, 2.87, 27.95], [-2.24, 0.36, 27.97], [-6.7, 2.88, 27.84]], "largest_force_eV_per_A": 0.028}, "notes_on_the_results": {"known_limit": "Against measurements of liquid metals on crystals with a gap, this method's works of separation did worse than predicting no change. They are those of ideal, clean faces, and can be many times the measured ones, above all on diamond, SiC and nitrides. Our DFT code often warns that a k-mesh, which is shifted off Γ, lacks the crystal's symmetry. For 107 bulk crystals with that warning, the HSE06 gaps were within 0.1 eV of VASP's. Its effect on the slabs is untested. ", "warnings": ["The slab of RbMnF₃ carries a field, by which its levels are put 0.15 eV higher at the interface than in its middle. The values are less sure for that.", "RbMnF₃'s bare levels, and so the dipole, are those of its partly filled plane, and may be far from a real surface's. So may the line-up, where the crystals hardly bond."]}, "run_times": ["structure search with the learned potential PET-MAD and D3 (120 atoms): 297 s on 16 vCPUs (Intel Xeon).", "r²SCAN+rVV10 potentials and edges of a bulk crystal in our DFT code (10 atoms): 14 s on 16 vCPUs (Intel Xeon).", "HSE06 band edges of a bulk crystal in our DFT code (10 atoms): 15 s on 16 vCPUs (AMD EPYC).", "r²SCAN+rVV10 relaxation of a slab in our DFT code, 6 runs (40 to 120 atoms): 63 to 3,738 s each on 16 vCPUs (Intel Xeon).", "r²SCAN+rVV10 single point of a slab in our DFT code, 2 runs (120 atoms): 531 to 730 s each on 60 vCPUs (AMD EPYC).", "r²SCAN+rVV10 single point of a slab in our DFT code, 3 runs (40 to 80 atoms): 65 to 377 s each on 16 vCPUs (Intel Xeon)."]}